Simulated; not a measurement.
{"property": "how strain changes a point defect's energies", "host": "bixbyite In2O3", "formula": "In2O3", "defect": "Co on a site of In", "symbol": "Co_In", "method": "Plane-wave PAW DFT, in a supercell of 160 sites with one k-point away from Γ, Gaussian smearing of 0.01 eV and no symmetry, at 0 K and without vibrations, dispersion or spin–orbit coupling. Each charge starts from its own lowest site, structure and spin, which a search of many sites, rebonded shapes and random moves had found in r²SCAN and HSE06, without strain. HSE06 relaxed the atoms to 0.005 eV/Å without strain, and to 0.01 at each strain of the series. DD-r²SCAN and r²SCAN each moved the atoms again, without strain. Each method has its own lattice and elastic constants, and its cutoff's middle is 510 eV in HSE06, 570 eV in DD-r²SCAN and 570 eV in r²SCAN. DD-r²SCAN is a dielectric-dependent global hybrid on r²SCAN, whose 23.2% of exact exchange is the inverse of r²SCAN's optical permittivity. Each relaxed cell was searched for lower electronic states, with an open shell's net spin held. A strained one starts from the unstrained structure and magnetic order, so another form may come lower under strain. Dipoles come from the stress less the perfect supercell's, averaged over the defect's own symmetry. Charged formation energies have Kumagai and Oba's correction, with r²SCAN's static permittivity and its slope in the strain. Their dipoles take the band edge's own slope, in place of the program's estimated offset.", "known_error": "Against measurements, and as a share of their mean size, HSE06 missed the volumes of 12 dopants in Si, Ge, GaAs and diamond by 20% on average, the pressure shifts of 16 levels in Si, Ge, GaAs and InP by 19%, and the traceless dipoles of 6 defects in Si and diamond by 26%, with every clear sign right. Most of those levels' shifts are largely the band's own. No other host was checked, and so no oxide or nitride.", "definitions": "Strain and stress are positive in tension. The conventional cell's a lies along x and its b in the plane of x and y, and tensors are listed as xx, yy, zz, yz, xz and xy. The elastic dipole is minus the formation energy's slope in the strain, with the atoms' chemical potentials fixed. The relaxation volume is that energy's slope in the pressure, where 1 Å³ is 6.24 meV/GPa. It's the crystal's change of volume at a fixed number of sites. An atom's listed neighbours are only its nearest, and may leave out bonds that are over about a tenth longer. A charged defect's values depend on where its electrons go, and have the Fermi level tied to the valence band's top unless they name the conduction band. Where a strain splits either edge, dipoles and slopes take its mean, while the series takes the highest valence state and the lowest conduction one. Under biaxial strain the crystal is a film on the named plane with a free face, and under uniaxial stress a bar along the named direction with free sides, both by linear elasticity. Slopes are for the printed orientation under each equivalent plane or direction. The series takes at each sign the one that lowers the energy most, as if the defect could turn. Each charge is oriented and turned by itself, so the difference of two charges' printed slopes needn't be a level's. The values hold only for the printed form and its copies under the host's symmetry. Any form on an unlike site or along an unlike bond wasn't strained, though it can lie close in energy and have slopes of the other sign.", "notes": ["All the methods share a supercell and k-point that needn't have the host's symmetry. Where an unpaired electron has nearly equal orbitals to choose from, that can pick one or turn the dipole."], "host_crystal": {"space_group": "Ia-3", "a_b_c_Å": {"HSE06": [10.139, 10.139, 10.139], "DD-r²SCAN": [10.079, 10.079, 10.079], "r²SCAN": [10.157, 10.157, 10.157]}, "volume_per_atom_Å3": {"HSE06": 13.03, "DD-r²SCAN": 12.8, "r²SCAN": 13.1}, "bulk_modulus_GPa": {"HSE06": 171, "DD-r²SCAN": 186, "r²SCAN": 169}, "elastic_constants_in_HSE06_GPa": {"C11": 260, "C12": 127, "C44": 67}, "band_gap_eV": {"HSE06": 2.64, "DD-r²SCAN": 3.67, "r²SCAN": 1.67}, "gap_under_pressure_meV_per_GPa": {"HSE06": 37.1, "DD-r²SCAN": 35.6, "r²SCAN": 33.7}, "dipole_to_add_per_unit_charge_for_the_conduction_band_in_HSE06_eV": [6.3, 6.3, 6.3, 0.0, 0.0, 0.0]}, "states": [{"charge": 1, "net_spin_μB": 1, "structure_in_HSE06": {"point_group_within_0.04_Å": "-3", "in_words": "One Co has 6 O at 1.93 to 1.94 Å, and lies on a site of In, which in the perfect crystal has 6 neighbours at a mean 2.18 Å. The largest moments, in μB, are 1.26 on Co.", "nearest_atoms_Å": ["Co 0.00 0.00 0.00", "O -1.24 1.25 0.80", "O 1.24 -1.25 -0.80", "O -0.80 -1.24 1.25", "O -1.25 -0.80 -1.24", "O 0.80 1.24 -1.25", "O 1.25 0.80 1.24"]}, "Bader_charges_and_volumes_in_HSE06": "Co +1.74 e and 7.3 Å³; the perfect host's In +1.97 e and 12.1 Å³; the perfect host's O -1.32 e and 13.6 Å³", "elastic_dipole_eV": {"HSE06": [-12.8, -12.8, -12.8, -1.3, 1.3, -1.3], "DD-r²SCAN": [-13.5, -13.5, -13.5, -1.2, 1.2, -1.2], "r²SCAN": [-12.4, -12.4, -12.4, -1.0, 1.0, -1.0]}, "relaxation_volume_Å3": {"HSE06": -12.0, "DD-r²SCAN": -11.6, "r²SCAN": -11.8}, "relaxation_volume_with_the_Fermi_level_at_the_conduction_band_Å3": {"HSE06": -6.0, "DD-r²SCAN": -5.9, "r²SCAN": -6.4}, "slopes_of_the_formation_energy": {"meV_per_%_of_biaxial_strain": {"(0 0 1), (0 1 0), (1 0 0)": {"HSE06": 131, "DD-r²SCAN": 133, "r²SCAN": 125}}, "meV_per_%_of_strain_under_uniaxial_stress": {"[1 1 0], [1 0 -1], [0 1 1]": {"HSE06": 61, "DD-r²SCAN": 61, "r²SCAN": 55}, "[1 -1 0], [1 0 1], [0 1 -1]": {"HSE06": 28, "DD-r²SCAN": 31, "r²SCAN": 29}}}}, {"charge": 0, "net_spin_μB": 4, "structure_in_HSE06": {"point_group_within_0.04_Å": "-1", "in_words": "One Co has 6 O at 2.02 to 2.08 Å, and lies on a site of In, which in the perfect crystal has 6 neighbours at a mean 2.18 Å. The largest moments, in μB, are 3.22 on Co, 0.13 on O, 0.13 on O and 0.10 on O.", "nearest_atoms_Å": ["Co 0.00 0.00 0.00", "O 0.86 -1.27 1.32", "O -0.86 1.27 -1.32", "O -1.30 -1.36 -0.90", "O -1.35 0.90 1.31", "O 1.30 1.36 0.90", "O 1.35 -0.90 -1.31"]}, "Bader_charges_and_volumes_in_HSE06": "Co +1.81 e and 8.3 Å³", "elastic_dipole_eV": {"HSE06": [-8.6, -8.4, -7.8, 0.1, -0.6, 0.7], "DD-r²SCAN": [-9.1, -9.0, -8.3, 0.1, -0.7, 0.7], "r²SCAN": [-8.1, -8.3, -8.0, -0.1, -0.2, 0.5]}, "relaxation_volume_Å3": {"HSE06": -7.7, "DD-r²SCAN": -7.6, "r²SCAN": -7.7}, "slopes_of_the_formation_energy": {"meV_per_%_of_biaxial_strain": {"(0 0 1)": {"HSE06": 93, "DD-r²SCAN": 97, "r²SCAN": 85}, "(0 1 0)": {"HSE06": 82, "DD-r²SCAN": 84, "r²SCAN": 78}, "(1 0 0)": {"HSE06": 79, "DD-r²SCAN": 81, "r²SCAN": 82}}, "meV_per_%_of_strain_under_uniaxial_stress": {"[1 1 0]": {"HSE06": 22, "DD-r²SCAN": 24, "r²SCAN": 22}, "[1 -1 0]": {"HSE06": 41, "DD-r²SCAN": 42, "r²SCAN": 36}, "[1 0 -1]": {"HSE06": 19, "DD-r²SCAN": 20, "r²SCAN": 23}, "[1 0 1]": {"HSE06": 36, "DD-r²SCAN": 38, "r²SCAN": 30}, "[0 1 -1]": {"HSE06": 28, "DD-r²SCAN": 30, "r²SCAN": 27}, "[0 1 1]": {"HSE06": 25, "DD-r²SCAN": 26, "r²SCAN": 29}}}}, {"charge": -1, "net_spin_μB": 3, "structure_in_HSE06": {"point_group_within_0.04_Å": "2", "in_words": "One Co has 6 O at 2.09 to 2.24 Å, and lies on a site of In, which in the perfect crystal has 6 neighbours at a mean 2.19 Å. The largest moments, in μB, are 2.73 on Co.", "nearest_atoms_Å": ["Co 0.00 0.00 0.00", "O -0.96 -1.49 -1.10", "O 0.96 -1.49 1.10", "O -1.34 0.81 1.56", "O 1.34 0.81 -1.56", "O -1.41 1.25 -1.20", "O 1.41 1.25 1.20"]}, "Bader_charges_and_volumes_in_HSE06": "Co +1.41 e and 10.4 Å³", "elastic_dipole_eV": {"HSE06": [-3.5, -3.4, -3.6, 0.0, -0.1, 0.0], "DD-r²SCAN": [-3.7, -3.6, -3.8, 0.0, -0.2, 0.0], "r²SCAN": [-4.4, -4.2, -4.3, 0.0, -0.2, 0.0]}, "relaxation_volume_Å3": {"HSE06": -3.3, "DD-r²SCAN": -3.2, "r²SCAN": -4.1}, "relaxation_volume_with_the_Fermi_level_at_the_conduction_band_Å3": {"HSE06": -9.2, "DD-r²SCAN": -8.9, "r²SCAN": -9.5}, "slopes_of_the_formation_energy": {"meV_per_%_of_biaxial_strain": {"(0 0 1)": {"HSE06": 34, "DD-r²SCAN": 35, "r²SCAN": 43}, "(0 1 0)": {"HSE06": 37, "DD-r²SCAN": 38, "r²SCAN": 45}, "(1 0 0)": {"HSE06": 36, "DD-r²SCAN": 36, "r²SCAN": 41}}, "meV_per_%_of_strain_under_uniaxial_stress": {"[1 1 0], [1 -1 0], [1 0 -1], [0 1 -1], [0 1 1]": {"HSE06": 12, "DD-r²SCAN": 12, "r²SCAN": 14}, "[1 0 1]": {"HSE06": 14, "DD-r²SCAN": 16, "r²SCAN": 18}}}}], "levels": [{"transition": "(+1/0)", "above_the_valence_band_eV": {"HSE06": 0.9, "DD-r²SCAN": 1.06, "r²SCAN": 1.05}, "growth_of_its_distance_from_the_valence_band_meV_per_GPa": {"HSE06": 26, "DD-r²SCAN": 25, "r²SCAN": 25}, "growth_of_its_distance_from_the_conduction_band_meV_per_GPa": {"HSE06": 11, "DD-r²SCAN": 11, "r²SCAN": 8}}, {"transition": "(0/-1)", "notes": ["These charges' lowest forms are different centres, on unlike sites. So this level and its shifts hold only if the defect can move from one to the other.", "In r²SCAN it lies outside the gap."], "above_the_valence_band_eV": {"HSE06": 2.07, "DD-r²SCAN": 2.57, "r²SCAN": 1.72}, "growth_of_its_distance_from_the_valence_band_meV_per_GPa": {"HSE06": 28, "DD-r²SCAN": 28, "r²SCAN": 23}, "growth_of_its_distance_from_the_conduction_band_meV_per_GPa": {"HSE06": 9, "DD-r²SCAN": 8, "r²SCAN": 11}}], "agreement_of_the_methods": "Each of the defect's volumes and slopes has 3 methods. Of the 26 that aren't close to zero, they agree on every sign, and their range is a median 12% of the largest size. They agree on the order of the charges' volumes.", "series_in_HSE06": {"hydrostatic_pressure": {"volume_change_%": [-1.5, 0.0, 1.5], "pressure_GPa": [2.66, 0.0, -2.47], "band_gap_eV": [2.734, 2.637, 2.543], "charge_+1": {"change_in_formation_energy_meV": [-197, 0, 185], "the_same_at_the_conduction_band_meV": [-100, 0, 91], "mean_distance_from_Co_to_its_6_nearest_O_Å": [1.925, 1.935, 1.945]}, "charge_0": {"change_in_formation_energy_meV": [-127, 0, 120], "mean_distance_from_Co_to_its_6_nearest_O_Å": [2.048, 2.06, 2.072]}, "charge_-1": {"change_in_formation_energy_meV": [-56, 0, 49], "mean_distance_from_Co_to_its_6_nearest_O_Å": [2.164, 2.178, 2.193]}, "(+1/0)_above_the_valence_band_eV": [0.974, 0.905, 0.84], "(0/-1)_between_different_centres_above_the_valence_band_eV": [2.146, 2.074, 2.003]}, "biaxial_strain_on_(0 0 1)_unless_another_is_named": {"strain_%": [-2.0, -1.0, 0.0, 1.0, 2.0], "stress_GPa": [-5.54, -2.7, 0.0, 2.56, 4.99], "volume_change_per_unit_strain": 1.02, "band_gap_eV": [2.72, 2.685, 2.637, 2.558, 2.467], "rise_of_the_valence_top_beyond_its_mean_slope_meV": [38, 15, 0, 13, 33], "charge_+1": {"change_in_formation_energy_meV": [-237, -119, 0, 140, 278], "the_same_at_the_conduction_band_meV": [-154, -71, 0, 60, 107], "mean_distance_from_Co_to_its_6_nearest_O_Å": [1.921, 1.928, 1.935, 1.942, 1.949]}, "charge_0": {"plane": ["(0 0 1)", "(0 0 1)", null, "(1 0 0)", "(1 0 0)"], "change_in_formation_energy_meV": [-197, -96, 0, 74, 139], "mean_distance_from_Co_to_its_6_nearest_O_Å": [2.047, 2.053, 2.06, 2.069, 2.079]}, "charge_-1": {"plane": ["(0 1 0)", "(0 1 0)", null, "(0 0 1)", "(0 0 1)"], "change_in_formation_energy_meV": [-121, -55, 0, 18, 23], "mean_distance_from_Co_to_its_6_nearest_O_Å": [2.159, 2.169, 2.178, 2.189, 2.2]}, "(+1/0)_above_the_valence_band_eV": [0.944, 0.927, 0.905, 0.839, 0.766], "(0/-1)_between_different_centres_above_the_valence_band_eV": [2.15, 2.116, 2.074, 2.019, 1.959]}, "uniaxial_stress_along_[1 1 0]_unless_another_is_named": {"strain_%": [-1.0, 0.0, 1.0], "stress_GPa": [-1.81, 0.0, 1.74], "volume_change_per_unit_strain": 0.35, "band_gap_eV": [2.654, 2.637, 2.612], "rise_of_the_valence_top_beyond_its_mean_slope_meV": [5, 0, 3], "charge_+1": {"direction": ["[1 1 0]", null, "[1 -1 0]"], "change_in_formation_energy_meV": [-55, 0, 29], "the_same_at_the_conduction_band_meV": [-39, 0, 3], "mean_distance_from_Co_to_its_6_nearest_O_Å": [1.932, 1.935, 1.937]}, "charge_0": {"direction": ["[1 -1 0]", null, "[1 0 -1]"], "change_in_formation_energy_meV": [-43, 0, 17], "mean_distance_from_Co_to_its_6_nearest_O_Å": [2.058, 2.06, 2.063]}, "charge_-1": {"direction": ["[1 0 1]", null, "[1 0 -1]"], "change_in_formation_energy_meV": [-21, 0, 7], "mean_distance_from_Co_to_its_6_nearest_O_Å": [2.174, 2.178, 2.181]}, "(+1/0)_above_the_valence_band_eV": [0.917, 0.905, 0.893], "(0/-1)_between_different_centres_above_the_valence_band_eV": [2.096, 2.074, 2.064]}}, "run_times": ["HSE06 relaxation and search for lower states of the perfect supercell, in the DFT code (160 atoms): 33 s on one H200.", "HSE06 relaxation and search for lower states, in the DFT code, 3 runs (160 atoms): 45 to 76 s each on one H200.", "HSE06 relaxations and searches for lower states under strain of the perfect supercell, in the DFT code (160 atoms): 53 s on one H100.", "HSE06 relaxations and searches for lower states under strain of the perfect supercell, in the DFT code, 7 runs (160 atoms): 62 to 116 s each on one H200.", "HSE06 relaxations and searches for lower states under strain, in the DFT code, 3 runs (160 atoms): 277 to 446 s each on one H200.", "DD-r²SCAN relaxation and search for lower states of the perfect supercell, in the DFT code (160 atoms): 50 s on one H100.", "DD-r²SCAN relaxation and search for lower states, in the DFT code, 3 runs (160 atoms): 61 to 109 s each on one H200.", "r²SCAN relaxation and search for lower states of the perfect supercell, in the DFT code (160 atoms): 91 s on 16 vCPUs (AMD EPYC).", "r²SCAN relaxation and search for lower states, in the DFT code, 3 runs (160 atoms): 212 to 663 s each on 16 vCPUs (AMD EPYC, Intel Xeon)."]}